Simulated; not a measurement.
{"subject": "a clean grain boundary", "material": "WC (WC type)", "boundary": "(10-14) twin boundary", "method": "Plane-wave PAW DFT in our DFT code, at 0 K, without vibrations or spin–orbit coupling. The cell is a periodic bicrystal of 68 atoms, with two equivalent boundaries about 12 Å apart. r²SCAN relaxed its atoms (to 0.01 eV/Å, from a shaken start in place of the program's test for saddles) and its third vector, with the other two held at r²SCAN's bulk lattice. The boundary's energy is the bicrystal's excess over the perfect crystal, on the same k-points in the plane. The work of separation is the energy to part one boundary into two faces in the same repeat, so it has no plastic work and no larger reconstruction. The faces are as the cut leaves them, and may keep part of the boundary. They may also be rough, or rebuild within that repeat as they relax. r²SCAN relaxed the faces on a coarser mesh, and their energy is on the bicrystal's. The values in PBEsol and RPBE are single points on r²SCAN's structures, scaled evenly to each method's own bulk volume. The bicrystal's mesh has 120 k-points, a Gaussian smearing of 0.15 eV is extrapolated to none, and the smooth cutoff's middle is 450 eV in r²SCAN, 450 eV in PBEsol and 450 eV in RPBE. The search for lower electronic states was on for these energies.", "search": "Potentials only proposed the structures. 1,299 trials, many with annealing, varied the grains' slide and the boundary's number of atoms, in repeats of up to 2 coincidence cells, at the crystal's own composition. Most ran on the learned potential NEP89, and the learned potential PET-MAD ranked the best. The first two searches, which were independent, ended on the same energy. r²SCAN relaxed 3 candidates, and this is the lowest that ended soundly, or the simplest within 0.003 J/m² plus 0.7% of it. The cut is the weaker in r²SCAN of the two weakest that the potential found in 739 trials, in the boundary's own repeat and a larger one. It tried flat and wavy cuts, and others from annealing which side each atom goes to, on a fitted count of broken bonds.", "lab_check": "Our energies of conducting compounds' boundaries have no lab check, as we found no usable measurement.", "our_tests": "These are of samples from all our crystals. Of 62 boundaries searched again, about three times as long and from other seeds, 4 fell by 3 to 5% in energy and no other by over 1%. In 30, grains 1.7 times as thick changed the energy by 1.3% on average (at most 6.5%), and the excess volume by 0.03 Å (10% of its mean). Relaxing 13 again, with no symmetry and the program's own tolerances and test for saddles, left 12 within 0.5%, while one grain of the other transformed. On six, VASP's r²SCAN was within 3% of our DFT code's in the work of separation, and in the energy within 4%, or 0.003 J/m² for a twin of 0.02.", "doubts": ["Its work of separation is an upper bound, as a larger repeat or a further search may find a weaker cut.", "Some of these results are doubtful; see the notes after them."], "geometry": {"relation": "The upper grain is the lower one turned by 180° about the boundary's normal.", "disorientation_deg": 67, "lower_grain's_directions": {"x": "[1-210]", "y": "[20-2-1]"}, "r²SCAN_lattice_constants_A": [2.913, 2.913, 2.836], "in_series": ["twins by 180° on planes through [1-210], at 31° (twice the plane's angle to (0001))", "twins by 180° about the boundary's normal"]}, "boundary_energy_J_m2": {"r²SCAN": 3.278, "PBEsol": 3.285, "RPBE": 3.012}, "work_of_separation_J_m2": {"r²SCAN": 5.55, "PBEsol": 5.97, "RPBE": 4.7}, "agreement": "The methods agree on the sign of the boundary's energy, and span 8% of r²SCAN's value. The methods agree on the sign of the work of separation, and span 23% of r²SCAN's value.", "r²SCAN_plain_faces": {"about": "r²SCAN relaxed the perfect crystal's slab, 14 Å thick or more and in its smallest repeat, at the flat cut on this plane that the potential found weakest. Where the grains' planes differ, it's the mean of their two slabs. They weren't rebuilt, and here lie well above the faces that the boundary's own cut leaves. The work to those faces is the work of that cleaving less the boundary's energy.", "work_of_cleaving_the_perfect_crystal_J_m2": 10.16, "work_of_separation_to_those_faces_J_m2": 6.88}, "r²SCAN_form": {"about": "A bond joins unlike atoms within 2.75 Å, so any between like atoms go uncounted. An atom is disturbed if its nearest shells, of twelve or more atoms, lie, as a root mean square, over a tenth of the shortest bond from their places in either grain. A hole's radius is the distance from its middle to the nearest nucleus. Counts are for one boundary.", "excess_volume_A3_per_A2": 0.12, "repeat_in_coincidence_cells": 1, "repeat's_area_A2": 30.5, "the_boundary's_plane_is": "no mirror or glide plane", "disturbed_atoms_per_nm2": 45.9, "net_bonds_missing_per_nm2": 16.4, "bonds_cut_in_separation_per_nm2": 42.6, "shortest_distances_A": {"bicrystal": {"C–C": 1.47, "C–W": 2.07, "W–W": 2.58}, "bulk": {"C–C": 2.84, "C–W": 2.2, "W–W": 2.84}}, "roomiest_hole's_radius_A": {"bicrystal": 1.96, "bulk": 1.82}}, "r²SCAN_sites": {"about": "The 12 most disturbed of the boundary's unlike sites, and then the bulk's.", "columns": ["element", "height_over_the_boundary_A", "in_each_repeat", "bonds", "shortest_bond_A", "mean_bond_A", "voronoi_volume_A3", "bader_charge_e"], "rows": [["W", -0.67, 1, 4, 2.12, 2.15, 11.7, 1.04], ["C", 0.48, 1, 6, 2.12, 2.22, 10.6, -1.54], ["C", -0.22, 1, 4, 2.09, 2.15, 9.4, -1.04], ["C", -0.93, 1, 6, 2.07, 2.22, 10.8, -1.54], ["W", 0.38, 1, 6, 2.07, 2.15, 10.2, 1.57], ["W", 1.04, 1, 4, 2.12, 2.25, 12.9, 0.98], ["C", 1.25, 1, 4, 2.15, 2.18, 9.7, -0.97], ["C", -1.82, 1, 5, 2.1, 2.14, 11.1, -1.41], ["W", 1.68, 1, 5, 2.17, 2.2, 11.4, 1.25], ["W", -1.16, 1, 6, 2.09, 2.21, 10.5, 1.52], ["W", -2.49, 1, 6, 2.12, 2.19, 10.4, 1.57], ["W", -1.77, 1, 6, 2.2, 2.23, 10.9, 1.4], ["W", "bulk", null, 6, 2.2, 2.2, 10.4, 1.49], ["C", "bulk", null, 6, 2.2, 2.2, 10.4, -1.49]]}, "r²SCAN_other_forms": [{"repeat_in_coincidence_cells": 1, "boundary_energy_J_m2": 3.687, "excess_volume_A3_per_A2": 0.19}, {"repeat_in_coincidence_cells": 1, "boundary_energy_J_m2": 3.729, "excess_volume_A3_per_A2": 0.04}], "r²SCAN_structure": {"about": "The relaxed bicrystal, in Cartesian Å. One boundary lies at z = 11.73, and the other at about 0.", "cell": [[2.913, 0.0, 0.0], [0.0, 10.481, 0.0], [0.0, 0.0, 23.451]], "atoms": ["W 2.23 9.89 0.38", "C 0.70 5.42 0.48", "W 0.88 1.72 1.04", "C 2.21 7.83 1.25", "W 2.20 4.26 1.68", "C 0.76 10.26 1.96", "W 0.75 6.66 2.32", "C 2.27 2.24 2.56", "W 2.22 9.08 3.04", "C 0.75 4.64 3.26", "W 0.78 1.03 3.75", "C 2.21 7.08 3.91", "W 2.22 3.45 4.41", "C 0.77 9.52 4.63", "W 0.76 5.89 5.06", "C 2.22 1.46 5.33", "W 2.22 8.33 5.75", "C 0.76 3.88 5.99", "W 0.77 0.27 6.49", "C 2.22 6.31 6.63", "W 2.21 2.68 7.18", "C 0.77 8.77 7.32", "W 0.76 5.10 7.79", "C 2.21 0.70 8.09", "W 2.24 7.55 8.42", "C 0.75 3.14 8.78", "W 0.76 9.95 9.23", "C 2.22 5.54 9.33", "C 0.81 7.94 9.90", "W 2.20 1.97 9.95", "W 0.77 4.46 10.57", "C 2.17 10.32 10.79", "W 2.33 6.84 11.06", "C 0.74 2.59 11.50", "W 0.68 0.59 12.10", "C 2.21 5.07 12.21", "W 2.03 8.76 12.76", "C 0.71 2.65 12.97", "W 0.72 6.22 13.41", "C 2.15 0.22 13.68", "W 2.17 3.82 14.05", "C 0.65 8.25 14.29", "W 0.70 1.40 14.77", "C 2.16 5.84 14.99", "W 2.14 9.45 15.48", "C 0.70 3.40 15.64", "W 0.69 7.03 16.14", "C 2.15 0.96 16.36", "W 2.15 4.60 16.78", "C 0.69 9.02 17.06", "W 0.69 2.16 17.47", "C 2.15 6.61 17.72", "W 2.15 10.21 18.22", "C 0.69 4.17 18.36", "W 0.70 7.80 18.90", "C 2.14 1.71 19.05", "W 2.15 5.38 19.52", "C 0.70 9.78 19.81", "W 0.67 2.93 20.15", "C 2.16 7.34 20.50", "W 2.16 0.53 20.96", "C 0.69 4.94 21.05", "C 2.10 2.54 21.63", "W 0.71 8.51 21.68", "W 2.14 6.03 22.29", "C 0.74 0.16 22.52", "W 0.59 3.64 22.78", "C 2.18 7.89 23.23"]}, "notes_on_the_results": {"doubts": ["With all its atoms free, an earlier cleaved cell's thin grains or its second boundary changed. So the half of this one around that boundary was held, which can leave the work a few per cent high.", "On the final mesh the cleaved cell has a force of 0.7 eV/Å left, counting its held atoms.", "In r²SCAN and RPBE the cleaved cell is spin-polarised."]}, "run_times": ["search for the boundary's low forms, on the learned potential NEP89 (in LAMMPS) and the learned potential PET-MAD, 2 runs: 757 to 775 s each on 16 vCPUs (AMD EPYC).", "r²SCAN relaxation of the bulk, in our DFT code (2 atoms): 23 s on 16 vCPUs (AMD EPYC).", "r²SCAN relaxation of one form of the boundary, with single points of it and of the perfect crystal, in our DFT code, 3 runs (68 atoms): 463 to 483 s each on 16 vCPUs (AMD EPYC 9755).", "r²SCAN single points of the bicrystal and the perfect crystal, in our DFT code (34 atoms): 1,143 s on 16 vCPUs (Intel Xeon).", "search for the weakest cut, on the learned potential PET-MAD, 3 runs (68 to 136 atoms): 52 to 148 s each on 16 vCPUs (AMD EPYC, Intel Xeon).", "r²SCAN relaxation and single point of the cleaved cell, in our DFT code, 4 runs (68 atoms): 523 to 3,200 s each on 16 vCPUs (AMD EPYC 9R45, Intel Xeon).", "search for the weakest cut, by annealing on broken bonds and then on the learned potential PET-MAD, 2 runs (68 to 136 atoms): 240 to 535 s each on 16 vCPUs (AMD EPYC, Intel Xeon).", "r²SCAN relaxation and single point of the cleaved cell, in our DFT code, 3 runs (42 to 136 atoms): 49 to 105 s each on one H100.", "PBEsol relaxation of the bulk, in our DFT code (2 atoms): 26 s on 16 vCPUs (AMD EPYC).", "PBEsol single points of the bicrystal and the perfect crystal, in our DFT code (68 atoms): 28 s on one H100.", "PBEsol single point of the cleaved cell, in our DFT code (68 atoms): 28 s on one H100.", "RPBE relaxation of the bulk, in our DFT code (2 atoms): 22 s on 16 vCPUs (AMD EPYC).", "RPBE single points of the bicrystal and the perfect crystal, in our DFT code (68 atoms): 29 s on one H100.", "RPBE single point of the cleaved cell, in our DFT code (68 atoms): 36 s on one H100.", "r²SCAN single points of the bicrystal and the perfect crystal, in our DFT code, 2 runs (34 to 68 atoms): 37 to 55 s each on one H100.", "search for the perfect crystal's weakest flat cut, on the learned potential PET-MAD (42 atoms): 30 s on 8 vCPUs (AMD EPYC)."]}